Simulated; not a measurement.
{"series": "Pairs of an interstitial H with a defect on a site of Al in zinc-blende AlAs, at the charge 0", "what_changes": "the partner", "about": "These values are gathered from the members' own records, and the series may have further members that aren't given here. A pair of members is compared in the methods that have both. The methods disagree on it if two put it in opposite orders, each by more than any stated margin, and it's otherwise too close to tell if one is within that margin. Signs are counted likewise. A percentage is null where the mean size is within the margin. Agreement between methods doesn't show that they're right.", "quantities": [{"quantity": "the relaxation volume, in Å³", "methods_and_checks": ["Plane-wave PAW DFT, from supercells' stresses, with each method on its own lattice. Against measurements, and as a share of their mean size, HSE06 missed the volumes of 12 dopants in Si, Ge, GaAs and diamond by 20% on average, the pressure shifts of 16 levels in Si, Ge, GaAs and InP by 19%, and the traceless dipoles of 6 defects in Si and diamond by 26%, with every clear sign right. Most of those levels' shifts are largely the band's own. No other host was checked, and so no oxide or nitride."], "members": [{"member": "Be on a site of Al", "HSE06": -0.8, "DD-r²SCAN": -0.6, "r²SCAN": -0.7}, {"member": "Si on a site of Al", "HSE06": -2.4, "DD-r²SCAN": -1.9, "r²SCAN": -1.7}, {"member": "a vacancy of Al", "HSE06": -1.3, "DD-r²SCAN": 0.0, "r²SCAN": -1.3}], "agreement": {"margin": 0.7, "all methods": {"on_each_member's_sign": {"agree": 1, "disagree": 0, "too_close_to_tell": 2}, "on_each_pair's_order": {"agree": 1, "disagree": 0, "too_close_to_tell": 2}}, "DD-r²SCAN against HSE06": {"on_each_member's_sign": {"agree": 1, "disagree": 0, "too_close_to_tell": 2}, "on_each_pair's_order": {"agree": 2, "disagree": 0, "too_close_to_tell": 1}, "mean_difference": 0.667, "mean_absolute_difference_as_percent_of_the_mean_size": 44.4, "mean_absolute_difference_in_changes_between_members_as_percent_of_their_mean_size": 68.8}, "r²SCAN against HSE06": {"on_each_member's_sign": {"agree": 2, "disagree": 0, "too_close_to_tell": 1}, "on_each_pair's_order": {"agree": 1, "disagree": 0, "too_close_to_tell": 2}, "mean_difference": 0.267, "mean_absolute_difference_as_percent_of_the_mean_size": 17.8, "mean_absolute_difference_in_changes_between_members_as_percent_of_their_mean_size": 43.8}}}]}